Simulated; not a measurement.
{"series": "Adsorption of the compounds MCl3 on bare bixbyite In₂O₃(111)", "what_changes": "the central atom M", "about": "These values are gathered from the members' own records, and the series may have further members that aren't given here. A pair of members is compared in the methods that have both. The methods disagree on it if two put it in opposite orders, each by more than any stated margin, and it's otherwise too close to tell if one is within that margin. Signs are counted likewise. A percentage is null where the mean size is within the margin. Agreement between methods doesn't show that they're right.", "quantities": [{"quantity": "adsorption energy, in eV", "methods_and_checks": ["Plane-wave PAW DFT, with one adsorbate in a periodic slab's cell. A learned potential proposed the poses, r²SCAN+rVV10 relaxed the best, and the other functionals took its lowest structure, which they relaxed again on metals and left as it was elsewhere, so another form may be lower in them. Each value is for the lowest structure found in which the adsorbate stays whole, counted from the clean slab and the free adsorbate, and is negative for binding. A member that reacted in every start, or in effect in its lowest structure, is missing. Reactions weren't searched for and no barrier was calculated, so a member with no remark on a lower product may be only metastable too. Members can also differ in their cell, as each one's coverage shows, and unlike surfaces in their slab's thickness and in how fully they're ended."], "members": [{"member": "BCl3", "note": "0.6 per nm²; B bonded to the surface's O at 1.41 Å; the search also met a lower product of a reaction, at -3.38 eV in r²SCAN+rVV10; its class is unchecked against measurements", "r²SCAN+rVV10": -2.58, "rev-vdW-DF2": -2.16, "RPBE-D3": -1.91, "HSE06-D3": -2.72, "ωB97M-V": -2.67}, {"member": "AlCl3", "note": "0.6 per nm²; Al bonded to the surface's O at 1.76 Å; counted from the monomer, though its vapour can be largely dimers; its class is unchecked against measurements", "r²SCAN+rVV10": -3.35, "rev-vdW-DF2": -2.88, "RPBE-D3": -2.74, "HSE06-D3": -3.51, "ωB97M-V": -3.45}, {"member": "GaCl3", "note": "0.6 per nm²; Ga bonded to the surface's O at 1.85 Å; counted from the monomer, though its vapour can be largely dimers; its class is unchecked against measurements", "r²SCAN+rVV10": -2.87, "rev-vdW-DF2": -2.38, "RPBE-D3": -2.22, "HSE06-D3": -2.98, "ωB97M-V": -2.93}, {"member": "InCl3", "note": "0.6 per nm²; In bonded to the surface's O at 2.07 Å; counted from the monomer, though its vapour can be largely dimers; its class is unchecked against measurements", "r²SCAN+rVV10": -2.79, "rev-vdW-DF2": -2.31, "RPBE-D3": -2.15, "HSE06-D3": -2.88, "ωB97M-V": -2.84}], "agreement": {"margin": 0.05, "all methods": {"on_each_member's_sign": {"agree": 4, "disagree": 0}, "on_each_pair's_order": {"agree": 6, "disagree": 0}}, "rev-vdW-DF2 against r²SCAN+rVV10": {"on_each_member's_sign": {"agree": 4, "disagree": 0}, "on_each_pair's_order": {"agree": 6, "disagree": 0}, "mean_difference": 0.465, "mean_absolute_difference_as_percent_of_the_mean_size": 16.0, "mean_absolute_difference_in_changes_between_members_as_percent_of_their_mean_size": 9.2}, "RPBE-D3 against r²SCAN+rVV10": {"on_each_member's_sign": {"agree": 4, "disagree": 0}, "on_each_pair's_order": {"agree": 6, "disagree": 0}, "mean_difference": 0.643, "mean_absolute_difference_as_percent_of_the_mean_size": 22.2, "mean_absolute_difference_in_changes_between_members_as_percent_of_their_mean_size": 7.9}, "HSE06-D3 against r²SCAN+rVV10": {"on_each_member's_sign": {"agree": 4, "disagree": 0}, "on_each_pair's_order": {"agree": 6, "disagree": 0}, "mean_difference": -0.125, "mean_absolute_difference_as_percent_of_the_mean_size": 4.3, "mean_absolute_difference_in_changes_between_members_as_percent_of_their_mean_size": 10.0}, "ωB97M-V against r²SCAN+rVV10": {"on_each_member's_sign": {"agree": 4, "disagree": 0}, "on_each_pair's_order": {"agree": 6, "disagree": 0}, "mean_difference": -0.075, "mean_absolute_difference_as_percent_of_the_mean_size": 2.6, "mean_absolute_difference_in_changes_between_members_as_percent_of_their_mean_size": 7.5}}}]}